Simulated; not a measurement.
{"material": "P2/c ScNbO₄(110) on F-43m BN(110)", "family": "junctions of semiconductors and insulators", "design": {"substrate": "BN F-43m", "film": "ScNbO4", "fit": 1}, "method": "One abrupt interface between two stoichiometric slabs in vacuum, at 0 K, with the film strained to the substrate. Indices are on the axes of each space group's standard setting. Each crystal was relaxed beforehand in r²SCAN+rVV10 in VASP. The learned potential PET-MAD ranked its faces and endings, and with D3 chose the arrangement, and but for magnetic metals and some other magnets set the film's thinning and inner displacements and each slab's far face, which DFT holds as they are. r²SCAN+rVV10 in our DFT code (PAW, 480 eV, dipole correction) relaxed up to 6 Å on each side of the interface, and the same atoms of each slab alone, for up to three pairs of endings. The values are those of the pair with the highest work of separation less the cost of its two cuts, which is the potential's less what the bare slabs gain in DFT. Band edges are those of the unstrained bulk crystals in HSE06, plus any spin–orbit shift from r²SCAN in VASP, lined up by the atoms' potentials in each slab's middle, and followed to the interface along any field there.", "check_against_measurements": {"summary": "The valence offsets were compared with published measurements on 103 pairs, whatever face was measured, and the conduction offsets on 40, many of them derived from measured gaps. They were 0.91 and 0.93 eV off (root mean square). Half of the valence offsets were within 0.38 eV, but 19 missed by over 1 eV, and the worst by 3.9 eV. Sorted afterwards, those with a face that is said to be made neutral by a partly filled plane, or with a warning of a field, did no better than predicting no change, and those with a gap of over 6 eV were about 1.2 eV off. The work and the dipole are unchecked. About a fifth of the library was added after this comparison: most of its magnets, ordered alloys and semimetals, every crystal of over 24 atoms, and those with Pr, Nd or a noble gas.", "properties": {"valence offset": {"bar": "missed, with a mean error in a change of 0.92 eV, against a bar of 0.35 and 1.76 for predicting no change", "least_change_taken_as_resolved": "0.95 eV"}, "conduction offset": {"bar": "missed, with a mean error in a change of 0.70 eV, against a bar of 0.35 and 1.42 for predicting no change", "least_change_taken_as_resolved": "0.95 eV"}}}, "known_limit": "Our DFT code often warns that a k-mesh, which is shifted off Γ, lacks the crystal's symmetry. For 107 bulk crystals with that warning, the HSE06 gaps were within 0.1 eV of VASP's. Its effect on the slabs is untested.", "warnings": ["Nothing tests how far the two crystals would react in time, or whether this interface could be grown. Other faces, endings or oxygen contents can give very different values."], "substrate": {"formula": "BN", "space_group": "F-43m", "lattice_lengths_A": [3.611, 3.611, 3.611], "face": "(110)", "cells_in_the_ending": 1, "outer_planes_before_relaxing": "BN, BN at 1.3 Å, BN at 2.6 Å", "on_the_relaxed_bare_face": "each element's outermost atom lies at a depth of 0.0 Å for N and 0.2 Å for B", "hse06_gap_eV": 5.79, "r2scan_rvv10_gap_without_spin_orbit_coupling_eV": 4.96, "spin_orbit_coupling_included": false, "bare_ionisation_energy_eV": 7.96, "bare_electron_affinity_eV": 2.16}, "film": {"formula": "ScNbO4", "space_group": "P2/c", "lattice_lengths_A": [4.818, 5.673, 5.089], "face": "(110)", "cells_in_the_ending": 1, "outer_planes_before_relaxing": "ScNbO₂, O₂ at 0.8 Å, O₂ at 2.0 Å, ScNbO₂ at 2.7 Å", "on_the_relaxed_bare_face": "each element's outermost atom lies at a depth of 0.0 Å for O, 0.7 Å for Sc and 0.8 Å for Nb", "note": "The lattice lengths are the unstrained crystal's, and the bare levels the strained film's.", "hse06_gap_eV": 5.14, "r2scan_rvv10_gap_without_spin_orbit_coupling_eV": 4.0, "spin_orbit_coupling_included": true, "bare_ionisation_energy_eV": 8.11, "bare_electron_affinity_eV": 2.97}, "fit": "1 cell of ScNbO₄(110) on 4 of BN(110), with [001] along [1-10], in 36.9 Å² and 148 atoms; the film is strained by +0.5% and −3.1% in the plane and +1.6% along its normal", "values": {"valence_offset_eV": -1.88, "conduction_offset_eV": -2.54, "work_of_separation_J_per_m2": 1.78, "shortest_distance_across_A": 1.48, "interface_dipole_eV": -1.73, "alignment": "staggered (type II), with the lower conduction edge in ScNbO₄ and the higher valence edge in BN"}, "standard_errors": {}, "definitions": {"valence_offset_eV": "The film's valence edge less the substrate's.", "conduction_offset_eV": "The film's conduction edge less the substrate's.", "work_of_separation_J_per_m2": "The energy to part the interface into two relaxed slabs, with the film still strained.", "shortest_distance_across_A": "The shortest distance between an atom of the substrate and one of the film.", "interface_dipole_eV": "How far joining raises the film's levels against the substrate's, from where a common vacuum level puts them."}, "search": ["the learned potential PET-MAD, with D3's dispersion, relaxed 32 placings, and has a work of separation of 1.84 J/m² for this one", "BN ends, before relaxing and in one cell of its face, in BN, BN at 1.3 Å, BN at 2.6 Å", "ScNbO₄ ends, before relaxing and in one cell of its face, in ScNbO₂, O₂ at 0.8 Å, O₂ at 2.0 Å, ScNbO₂ at 2.7 Å"], "other_endings": [], "bonding": "shortest distance across 1.48 Å (O–B, the film's atom first); contacts within 1.17 times their covalent radii and 0.7 Å of both atoms' shortest: O–B 5.4 per nm² at 1.48–1.53 Å, Nb–N 2.7 per nm² at 2.09 Å, Sc–N 2.7 per nm² at 2.10 Å, Sc–B 2.7 per nm² at 2.71 Å", "structure": {"cell_A": [[5.106, 0.0, 0.0], [0.0, 7.221, 0.0], [0.0, 0.0, 46.08]], "symbols": "B N B N B N B N B N B N B N B N B N B N B N B N B N B N B N B N B N B N B N B N B N B N B N B N B N B N B N B N B N B N B N B N B N B N B N B N B N B N B N B N B N B N B N B N O O Sc Nb O O O O Nb Sc O O O O Sc Nb O O O O Nb Sc O O O O Sc Nb O O O O Nb Sc O O O O Sc Nb O O O O Nb Sc O O O O Sc Nb O O O O Nb Sc O O", "substrate_atoms": 88, "positions_from_the_learned_potential_A": [[5.11, 3.42, 7.19], [1.28, 2.76, 6.97], [1.28, 1.8, 8.2], [5.11, 0.92, 8.22], [0.0, 7.22, 9.54], [1.28, 2.71, 9.52], [1.28, 1.81, 10.79], [0.0, 0.9, 10.79], [0.0, 3.61, 12.07], [1.28, 2.71, 12.07], [1.28, 1.81, 13.34], [0.0, 0.9, 13.34], [0.0, 0.0, 14.62], [1.28, 2.71, 14.62], [1.28, 1.81, 15.9], [0.0, 0.9, 15.9], [0.01, 0.0, 17.18], [1.28, 2.7, 17.16], [1.28, 1.82, 18.5], [0.0, 0.92, 18.47], [0.02, 7.18, 19.74], [1.28, 2.76, 19.71], [5.11, 7.03, 7.19], [1.28, 6.38, 6.97], [1.28, 5.41, 8.2], [5.11, 4.53, 8.22], [0.0, 3.61, 9.54], [1.28, 6.32, 9.52], [1.28, 5.42, 10.79], [0.0, 4.51, 10.79], [0.0, 7.22, 12.07], [1.28, 6.32, 12.07], [1.28, 5.42, 13.34], [0.0, 4.51, 13.34], [0.0, 3.61, 14.62], [1.28, 6.32, 14.62], [1.28, 5.42, 15.9], [0.0, 4.51, 15.9], [0.0, 3.6, 17.14], [1.28, 6.32, 17.15], [1.28, 5.41, 18.46], [5.11, 4.52, 18.45], [0.04, 3.42, 19.47], [1.27, 6.35, 19.65], [2.55, 3.42, 7.19], [3.83, 2.76, 6.97], [3.83, 1.8, 8.2], [2.55, 0.92, 8.22], [2.55, 7.22, 9.54], [3.83, 2.71, 9.52], [3.83, 1.81, 10.79], [2.55, 0.9, 10.79], [2.55, 3.61, 12.07], [3.83, 2.71, 12.07], [3.83, 1.81, 13.34], [2.55, 0.9, 13.34], [2.55, 0.0, 14.62], [3.83, 2.71, 14.62], [3.83, 1.81, 15.9], [2.55, 0.9, 15.9], [2.55, 7.22, 17.15], [3.83, 2.7, 17.16], [3.84, 1.8, 18.46], [2.56, 0.92, 18.47], [2.5, 7.02, 19.47], [3.85, 2.74, 19.66], [2.55, 7.03, 7.19], [3.83, 6.38, 6.97], [3.83, 5.41, 8.2], [2.55, 4.53, 8.22], [2.55, 3.61, 9.54], [3.83, 6.32, 9.52], [3.83, 5.42, 10.79], [2.55, 4.51, 10.79], [2.55, 7.22, 12.07], [3.83, 6.32, 12.07], [3.83, 5.42, 13.34], [2.55, 4.51, 13.34], [2.55, 3.61, 14.62], [3.83, 6.32, 14.62], [3.83, 5.42, 15.9], [2.55, 4.51, 15.9], [2.55, 3.61, 17.18], [3.83, 6.32, 17.16], [3.82, 5.38, 18.43], [2.55, 4.52, 18.45], [2.56, 3.6, 19.79], [3.8, 6.31, 19.65], [2.03, 5.09, 39.06], [1.47, 1.72, 39.11], [1.82, 7.03, 38.42], [1.5, 3.44, 38.33], [4.89, 3.87, 37.94], [3.6, 0.42, 37.85], [2.39, 3.15, 36.69], [0.82, 6.71, 36.69], [4.26, 0.38, 36.14], [4.2, 3.98, 36.06], [5.04, 2.07, 35.84], [3.31, 5.78, 35.81], [2.65, 0.79, 35.01], [0.83, 4.5, 34.95], [1.63, 2.52, 34.72], [1.71, 6.14, 34.68], [0.11, 7.12, 34.21], [3.38, 3.52, 34.1], [2.47, 6.06, 32.99], [0.69, 2.46, 32.89], [4.19, 3.45, 32.42], [4.23, 7.06, 32.39], [5.02, 5.12, 32.14], [3.23, 1.58, 32.11], [2.61, 3.81, 31.26], [0.82, 0.27, 31.22], [1.61, 5.55, 30.98], [1.64, 1.94, 30.96], [0.04, 2.93, 30.48], [3.37, 6.55, 30.39], [2.41, 1.86, 29.26], [0.63, 5.48, 29.16], [4.14, 6.48, 28.69], [4.17, 2.87, 28.66], [4.96, 0.92, 28.42], [3.18, 4.61, 28.38], [2.55, 6.83, 27.53], [0.76, 3.3, 27.49], [1.56, 1.36, 27.25], [1.59, 4.97, 27.23], [5.09, 5.96, 26.76], [3.31, 2.36, 26.66], [2.32, 4.85, 25.51], [0.56, 1.21, 25.43], [4.18, 2.33, 25.02], [4.03, 5.94, 25.03], [4.93, 4.04, 24.75], [3.07, 0.53, 24.71], [2.87, 2.7, 23.53], [0.31, 6.41, 23.44], [1.43, 4.21, 23.34], [1.62, 0.64, 23.4], [0.38, 2.09, 23.13], [2.86, 5.71, 23.18], [2.59, 0.69, 21.84], [0.03, 4.36, 21.82], [4.03, 5.84, 21.69], [4.01, 2.3, 21.72], [4.97, 0.42, 21.12], [2.72, 4.27, 21.09]], "relaxed_positions_A": [[5.11, 3.42, 7.19], [1.28, 2.76, 6.97], [1.28, 1.8, 8.2], [5.11, 0.92, 8.22], [0.0, 7.22, 9.54], [1.28, 2.71, 9.52], [1.28, 1.81, 10.79], [0.0, 0.9, 10.79], [0.0, 3.61, 12.07], [1.28, 2.71, 12.07], [1.28, 1.81, 13.34], [0.0, 0.9, 13.34], [0.0, 0.0, 14.62], [1.28, 2.71, 14.62], [1.28, 1.81, 15.9], [0.0, 0.9, 15.9], [0.0, 0.01, 17.18], [1.28, 2.7, 17.17], [1.27, 1.82, 18.51], [-0.0, 0.92, 18.48], [0.02, 7.18, 19.72], [1.27, 2.76, 19.74], [5.11, 7.03, 7.19], [1.28, 6.38, 6.97], [1.28, 5.41, 8.2], [5.11, 4.53, 8.22], [0.0, 3.61, 9.54], [1.28, 6.32, 9.52], [1.28, 5.42, 10.79], [0.0, 4.51, 10.79], [0.0, 7.22, 12.07], [1.28, 6.32, 12.07], [1.28, 5.42, 13.34], [0.0, 4.51, 13.34], [0.0, 3.61, 14.62], [1.28, 6.32, 14.62], [1.28, 5.42, 15.9], [0.0, 4.51, 15.9], [0.0, 3.59, 17.14], [1.27, 6.32, 17.16], [1.29, 5.41, 18.47], [5.11, 4.53, 18.45], [0.04, 3.44, 19.47], [1.27, 6.33, 19.68], [2.55, 3.42, 7.19], [3.83, 2.76, 6.97], [3.83, 1.8, 8.2], [2.55, 0.92, 8.22], [2.55, 7.22, 9.54], [3.83, 2.71, 9.52], [3.83, 1.81, 10.79], [2.55, 0.9, 10.79], [2.55, 3.61, 12.07], [3.83, 2.71, 12.07], [3.83, 1.81, 13.34], [2.55, 0.9, 13.34], [2.55, 0.0, 14.62], [3.83, 2.71, 14.62], [3.83, 1.81, 15.9], [2.55, 0.9, 15.9], [2.55, 7.21, 17.15], [3.83, 2.7, 17.17], [3.83, 1.8, 18.47], [2.55, 0.92, 18.48], [2.5, 7.03, 19.49], [3.86, 2.75, 19.68], [2.55, 7.03, 7.19], [3.83, 6.38, 6.97], [3.83, 5.41, 8.2], [2.55, 4.53, 8.22], [2.55, 3.61, 9.54], [3.83, 6.32, 9.52], [3.83, 5.42, 10.79], [2.55, 4.51, 10.79], [2.55, 7.22, 12.07], [3.83, 6.32, 12.07], [3.83, 5.42, 13.34], [2.55, 4.51, 13.34], [2.55, 3.61, 14.62], [3.83, 6.32, 14.62], [3.83, 5.42, 15.9], [2.55, 4.51, 15.9], [2.55, 3.61, 17.18], [3.83, 6.32, 17.17], [3.82, 5.38, 18.43], [2.56, 4.52, 18.46], [2.55, 3.61, 19.79], [3.8, 6.32, 19.66], [2.25, 5.12, 39.06], [1.68, 1.75, 39.1], [2.04, 7.05, 38.42], [1.72, 3.46, 38.32], [5.11, 3.9, 37.94], [3.81, 0.44, 37.84], [2.61, 3.18, 36.69], [1.04, 6.74, 36.69], [4.48, 0.4, 36.14], [4.42, 4.0, 36.06], [5.26, 2.09, 35.84], [3.53, 5.8, 35.81], [2.87, 0.82, 35.01], [1.05, 4.52, 34.95], [1.85, 2.55, 34.72], [1.93, 6.17, 34.68], [0.33, 7.15, 34.21], [3.6, 3.54, 34.1], [2.69, 6.08, 32.98], [0.91, 2.48, 32.88], [4.41, 3.48, 32.41], [4.45, 7.09, 32.39], [5.24, 5.14, 32.14], [3.45, 1.61, 32.11], [2.82, 3.83, 31.26], [1.04, 0.29, 31.22], [1.83, 5.58, 30.98], [1.86, 1.97, 30.96], [0.26, 2.96, 30.48], [3.59, 6.58, 30.39], [2.63, 1.89, 29.26], [0.85, 5.51, 29.16], [4.35, 6.5, 28.69], [4.39, 2.89, 28.66], [5.18, 0.95, 28.41], [3.4, 4.63, 28.38], [2.77, 6.86, 27.53], [0.98, 3.32, 27.49], [1.77, 1.38, 27.25], [1.81, 4.99, 27.23], [5.31, 5.98, 26.75], [3.53, 2.38, 26.66], [2.59, 4.87, 25.57], [0.77, 1.23, 25.43], [4.38, 2.37, 24.99], [4.26, 5.95, 25.01], [5.17, 4.06, 24.71], [3.28, 0.54, 24.7], [3.03, 2.72, 23.53], [0.5, 6.38, 23.4], [1.59, 4.21, 23.16], [1.79, 0.64, 23.44], [0.52, 2.08, 23.12], [3.02, 5.73, 23.2], [2.64, 0.72, 21.83], [0.08, 4.32, 21.76], [4.12, 5.82, 21.66], [4.15, 2.24, 21.69], [5.0, 0.42, 21.12], [2.72, 4.31, 21.13]], "largest_force_eV_per_A": 0.138}, "run_times": ["structure search with the learned potential PET-MAD and D3 (148 atoms): 413 s on 16 vCPUs (Intel Xeon).", "r²SCAN+rVV10 potentials and edges of a bulk crystal in our DFT code, 2 runs (2 to 12 atoms): 5 s each on 16 vCPUs (AMD EPYC).", "HSE06 band edges of a bulk crystal in our DFT code, 2 runs (2 to 12 atoms): 6 to 7 s each on 16 vCPUs (AMD EPYC).", "r²SCAN+rVV10 relaxation of a slab in our DFT code, 3 runs (60 to 148 atoms): 30 to 334 s each on 16 vCPUs (AMD EPYC).", "r²SCAN+rVV10 single point of a slab in our DFT code, 3 runs (60 to 148 atoms): 28 to 96 s each on 16 vCPUs (AMD EPYC, Intel Xeon)."]}